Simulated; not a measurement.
{"material": "Fm-3m La(111) on Pmn2₁ Cu₃PSe₄(010)", "family": "metals on semiconductors and insulators", "design": {"substrate": "Cu3PSe4", "film": "La Fm-3m", "fit": 1}, "method": "One abrupt interface between two stoichiometric slabs in vacuum, at 0 K, with the film strained to the substrate. Indices are on the axes of each space group's standard setting. Each crystal was relaxed beforehand in r²SCAN+rVV10 in VASP. The learned potential PET-MAD ranked its faces and endings, and with D3 chose the arrangement, and but for magnetic metals and some other magnets set the film's thinning and inner displacements and each slab's far face, which DFT holds as they are. r²SCAN+rVV10 in our DFT code (PAW, 480 eV, dipole correction) relaxed up to 6 Å on each side of the interface, and the same atoms of each slab alone, for up to three pairs of endings. The values are those of the pair with the highest work of separation less the cost of its two cuts, which is the potential's less what the bare slabs gain in DFT. Band edges are those of the unstrained bulk crystals in HSE06, plus any spin–orbit shift from r²SCAN in VASP, lined up by the atoms' potentials in each slab's middle, and followed to the interface along any field there.", "check_against_measurements": {"summary": "The barriers were compared with published measurements on 249 pairs, whatever face was measured and with a pair's two barriers related by its measured gap, and were 0.45 eV off for electrons and 0.53 for holes (root mean square), with the largest misses on wide gaps. Their differences between two substrates under one metal beat predicting none, though for electrons only narrowly without the gaps of over 5 eV, but those between two metals on one substrate didn't: they were 0.44 eV off against 0.38, though 70% of those measured at 0.2 eV or more had the right sign. The works were compared with those of 62 pairs, mostly from liquid drops on ceramics or glass and then raised by 28% (the median by which the solid metals' calculated surface energies exceed their liquids' measured surface tensions), and were 0.76 J/m² too high on average, most of all on nitrides, SiC and diamond, and their differences were worse than predicting none (1.04 against 0.54 J/m²). The dipole is unchecked. Where two metals' barriers were calculated to differ by 0.65 eV or more, the measured difference was typically a third of that, so a ranking of metals is the calculation's, and may not hold in real contacts. The 25 electron barriers that were calculated at 0.6 eV or less, with 1.5 eV or more for holes, were 0.5 eV too low on average. About a fifth of the library was added after this comparison: most of its magnets, ordered alloys and semimetals, every crystal of over 24 atoms, and those with Pr, Nd or a noble gas. Eleven electron barriers with those metals, seven of them Cr's, were then 0.77 eV off, or 0.43 without Cr on BN, which was 2.2 eV too low. Three more were stopped unfinished.", "properties": {"electron barrier": {"bar": "missed, with an error in a change of substrate of 0.63 eV, against a bar of 0.40 and 1.31 for predicting no change", "least_change_taken_as_resolved": "0.65 eV"}, "hole barrier": {"bar": "missed, with an error in a change of substrate of 0.80 eV, against a bar of 0.40 and 1.71 for predicting no change", "least_change_taken_as_resolved": "0.8 eV"}}, "failed": {"a barrier's change between two metals on one substrate": "an error of 0.44 eV, against a bar of 0.40 and 0.38 for predicting no change", "work of separation": "an error in a change of 1.04 J/m², against a bar of 0.45 and 0.54 for predicting no change"}}, "known_limit": "Against measurements of liquid metals on crystals with a gap, this method's works of separation did worse than predicting no change. They are those of ideal, clean faces, and can be many times the measured ones, above all on diamond, SiC and nitrides.", "warnings": ["Nothing tests how far the two crystals would react in time, or whether this interface could be grown. Other faces, endings or oxygen contents can give very different values."], "caution": "Some of these results are doubtful; see the notes after them.", "substrate": {"formula": "Cu3PSe4", "space_group": "Pmn2_1", "lattice_lengths_A": [7.638, 6.639, 6.357], "face": "(010)", "cells_in_the_ending": 1, "outer_planes_before_relaxing": "Cu₂Se₂, CuPSe₂ at 1.2 Å", "on_the_relaxed_bare_face": "each element's outermost atom lies at a depth of 0.0 Å for Se, 0.9 Å for Cu and 1.1 Å for P", "hse06_gap_eV": 1.07, "r2scan_rvv10_gap_without_spin_orbit_coupling_eV": 0.37, "spin_orbit_coupling_included": true, "bare_ionisation_energy_eV": 5.28, "bare_electron_affinity_eV": 4.21}, "film": {"formula": "La", "space_group": "Fm-3m", "lattice_lengths_A": [5.255, 5.255, 5.255], "face": "(111)", "cells_in_the_ending": 1, "outer_planes_before_relaxing": "La, La at 3.0 Å", "note": "The lattice lengths are the unstrained crystal's, and the bare levels the strained film's.", "bare_work_function_eV": 3.37}, "fit": "4 cells of La(111) on 1 of Cu₃PSe₄(010), with [1-21] along [001], in 48.6 Å² and 80 atoms; the film is strained by +2.8% and −1.2% in the plane and −0.6% along its normal", "values": {"electron_barrier_eV": 0.08, "hole_barrier_eV": 0.99, "work_of_separation_J_per_m2": 6.37, "shortest_distance_across_A": 2.9, "interface_dipole_eV": -0.92}, "standard_errors": {"electron_barrier_eV": 0.2, "hole_barrier_eV": 0.2, "interface_dipole_eV": 0.2}, "definitions": {"electron_barrier_eV": "The substrate's conduction edge less the Fermi level.", "hole_barrier_eV": "The Fermi level less the substrate's valence edge.", "work_of_separation_J_per_m2": "The energy to part the interface into two relaxed slabs, with the film still strained.", "shortest_distance_across_A": "The shortest distance between an atom of the substrate and one of the film.", "interface_dipole_eV": "How far joining raises the film's levels against the substrate's, from where a common vacuum level puts them.", "standard_errors": "Rough allowances for tied endings, a field in a slab, charge in r²SCAN's bands or a semimetal's gap on the k-mesh. They aren't statistical, and leave out the method's own error."}, "search": ["the learned potential PET-MAD, with D3's dispersion, relaxed 32 placings, and has a work of separation of 2.91 J/m² for this one", "Cu₃PSe₄ ends, before relaxing and in one cell of its face, in Cu₂Se₂, CuPSe₂ at 1.2 Å"], "other_endings": [], "bonding": "shortest distance across 2.90 Å (La–P, the film's atom first); contacts within 1.17 times their covalent radii and 0.7 Å of both atoms' shortest: La–P 8.2 per nm² at 2.90–3.25 Å, La–Se 45.3 per nm² at 2.91–3.35 Å, La–Cu 28.8 per nm² at 3.12–3.52 Å", "structure": {"cell_A": [[6.357, 0.0, 0.0], [0.0, 7.638, 0.0], [0.0, 0.0, 50.4]], "symbols": "Se Se Cu Cu Se P Cu Se Se Cu P Se Cu Cu Se Se Se Se Cu Cu Se P Cu Se Se Cu P Se Cu Cu Se Se Se Se Cu Cu Se P Cu Se Se Cu P Se Cu Cu Se Se Se Se Cu Cu Se P Cu Se Se Cu P Se Cu Cu Se Se La La La La La La La La La La La La La La La La", "substrate_atoms": 64, "positions_from_the_learned_potential_A": [[5.7, 2.01, 7.42], [5.69, 5.64, 7.42], [3.59, 1.85, 8.35], [3.58, 5.79, 8.35], [2.31, 3.82, 8.32], [0.05, 3.83, 8.55], [6.12, 0.01, 8.71], [2.3, 7.64, 8.91], [5.61, 3.82, 10.69], [3.2, 3.82, 10.57], [3.19, 0.0, 10.97], [5.46, 7.64, 11.0], [0.09, 1.96, 11.9], [0.09, 5.67, 11.9], [2.46, 1.86, 11.99], [2.46, 5.78, 11.99], [5.63, 1.96, 14.15], [5.63, 5.68, 14.15], [3.27, 1.87, 14.25], [3.27, 5.76, 14.25], [2.29, 3.82, 15.19], [0.02, 3.82, 15.24], [0.0, 0.0, 15.37], [2.4, 0.0, 15.43], [5.58, 3.82, 17.35], [3.18, 3.82, 17.41], [3.2, 0.0, 17.54], [5.47, 0.0, 17.58], [0.09, 1.94, 18.53], [0.09, 5.69, 18.53], [2.46, 1.86, 18.63], [2.46, 5.78, 18.63], [5.63, 1.96, 20.79], [5.63, 5.68, 20.79], [3.27, 1.87, 20.89], [3.27, 5.76, 20.89], [2.29, 3.82, 21.83], [0.02, 3.82, 21.88], [0.0, 0.0, 22.01], [2.4, 0.0, 22.07], [5.58, 3.82, 23.99], [3.18, 3.82, 24.04], [3.2, 0.0, 24.18], [5.47, 0.0, 24.22], [0.09, 1.94, 25.17], [0.09, 5.69, 25.17], [2.46, 1.86, 25.27], [2.46, 5.78, 25.27], [5.6, 2.08, 27.38], [5.59, 5.65, 27.39], [3.24, 1.78, 27.58], [3.26, 5.63, 27.51], [2.19, 3.81, 28.6], [6.28, 3.89, 28.68], [6.21, 0.05, 28.45], [2.16, 7.43, 28.56], [4.32, 3.43, 32.34], [2.3, 2.9, 30.95], [3.32, 1.18, 29.83], [5.06, 7.55, 30.58], [5.51, 1.24, 32.48], [6.08, 4.06, 30.86], [1.62, 1.34, 32.75], [0.88, 5.67, 32.24], [5.53, 1.91, 42.98], [0.3, 3.84, 40.23], [5.93, 1.98, 37.55], [3.62, 1.93, 34.96], [5.53, 5.73, 42.98], [0.3, 0.02, 40.23], [5.51, 5.64, 37.1], [3.69, 6.27, 32.84], [2.36, 3.82, 42.98], [3.48, 5.74, 40.23], [2.48, 4.07, 37.3], [0.36, 3.58, 34.11], [2.36, 0.01, 42.98], [3.48, 1.93, 40.23], [2.73, 7.57, 37.16], [0.35, 7.39, 34.88]], "relaxed_positions_A": [[5.7, 2.01, 7.42], [5.69, 5.64, 7.42], [3.59, 1.85, 8.35], [3.58, 5.79, 8.35], [2.31, 3.82, 8.32], [0.05, 3.83, 8.55], [6.12, 0.01, 8.71], [2.3, 7.64, 8.91], [5.61, 3.82, 10.69], [3.2, 3.82, 10.57], [3.19, 0.0, 10.97], [5.46, 7.64, 11.0], [0.09, 1.96, 11.9], [0.09, 5.67, 11.9], [2.46, 1.86, 11.99], [2.46, 5.78, 11.99], [5.63, 1.96, 14.15], [5.63, 5.68, 14.15], [3.27, 1.87, 14.25], [3.27, 5.76, 14.25], [2.29, 3.82, 15.19], [0.02, 3.82, 15.24], [0.0, 0.0, 15.37], [2.4, 0.0, 15.43], [5.58, 3.82, 17.35], [3.18, 3.82, 17.41], [3.2, 0.0, 17.54], [5.47, 0.0, 17.58], [0.09, 1.94, 18.53], [0.09, 5.69, 18.53], [2.46, 1.86, 18.63], [2.46, 5.78, 18.63], [5.63, 1.96, 20.79], [5.63, 5.68, 20.79], [3.27, 1.87, 20.89], [3.27, 5.76, 20.89], [2.29, 3.82, 21.83], [0.02, 3.82, 21.88], [0.0, 0.0, 22.01], [2.4, 0.0, 22.07], [5.58, 3.82, 23.99], [3.18, 3.82, 24.04], [3.2, 0.0, 24.18], [5.47, 0.0, 24.22], [0.09, 1.94, 25.17], [0.09, 5.69, 25.17], [2.46, 1.86, 25.27], [2.46, 5.78, 25.27], [5.66, 2.0, 27.53], [5.58, 5.7, 27.34], [3.3, 1.86, 27.52], [3.21, 5.8, 27.53], [2.26, 3.8, 28.46], [6.32, 3.95, 28.63], [6.49, -0.07, 28.48], [2.51, 7.66, 28.84], [4.56, 4.58, 35.58], [5.82, 2.31, 33.35], [4.05, 3.04, 31.61], [5.74, 6.89, 30.82], [4.37, 0.89, 31.91], [5.72, 4.36, 30.74], [2.8, -0.29, 33.42], [0.85, 4.26, 32.72], [3.07, 3.61, 43.17], [-2.16, 5.53, 40.41], [5.97, 1.99, 36.66], [2.76, 2.6, 34.18], [3.07, 7.43, 43.17], [-2.16, 1.71, 40.41], [6.23, 5.89, 37.66], [2.82, 5.59, 30.96], [-0.11, 5.52, 43.17], [1.02, 7.44, 40.41], [2.79, 3.34, 37.78], [1.19, 1.8, 30.73], [-0.11, 1.7, 43.17], [1.02, 3.62, 40.41], [3.04, 7.14, 36.64], [-0.29, 6.77, 33.93]], "largest_force_eV_per_A": 0.038}, "notes_on_the_results": {"warnings": ["The Fermi level has reached r²SCAN's own conduction band, whose carriers hold it back, so the barriers are less sure. The edges are read just behind the relaxed atoms.", "The joined cell has rearranged, moving an atom of Se in Cu₃PSe₄ by 5.1 Å and an atom of La in La by 5.4 Å, and another search could end elsewhere.", "The crystals have begun to react or mix, and the values include that. These atoms have lost at least half of their shortest bonds to their own crystal, and are bonded to the other: 1 Se of Cu₃PSe₄ (from Cu to La), 1 Cu of Cu₃PSe₄ (from Se to La), 1 P of Cu₃PSe₄ (from Se to La) and 1 Se of Cu₃PSe₄ (from P to La).", "In the joined cell, through much of the slab of La, some distances between neighbours have changed by about 0.6 Å beyond any strain, so it may no longer have the structure that is named."]}, "run_times": ["structure search with the learned potential PET-MAD and D3 (80 atoms): 165 s on 16 vCPUs (Intel Xeon).", "r²SCAN+rVV10 potentials and edges of a bulk crystal in our DFT code (16 atoms): 9 s on 16 vCPUs (AMD EPYC).", "HSE06 band edges of a bulk crystal in our DFT code (16 atoms): 11 s on 16 vCPUs (AMD EPYC).", "r²SCAN+rVV10 relaxation of a slab in our DFT code, 3 runs (64 to 80 atoms): 124 to 1,486 s each on 16 vCPUs (AMD EPYC, Intel Xeon).", "r²SCAN+rVV10 single point of a slab in our DFT code, 2 runs (64 to 80 atoms): 216 to 368 s each on 16 vCPUs (Intel Xeon).", "r²SCAN+rVV10 relaxation of a slab in our DFT code, 2 runs (16 atoms): 355 to 360 s each on 16 vCPUs (Intel Xeon).", "r²SCAN+rVV10 single point of a slab in our DFT code (16 atoms): 81 s on 16 vCPUs (Intel Xeon)."]}